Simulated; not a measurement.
{"formula": "TlLa2SbO7", "space_group": "Imma", "property": "effective masses", "method": {"name": "r²SCAN without spin–orbit coupling or phonons, as the bare bands' conductivity masses, averaged over each edge's carriers at 300 K", "program": "The DFT code and BoltzTraP2 26.3.1", "known_error": "In our tests against HSE06 with spin–orbit coupling, r²SCAN's mean masses were 8% off for the electrons of 12 semiconductors and 13% off for the holes of nine, which were mostly too light."}, "notes": ["A carrier's mass is the harmonic mean over directions.", "The distance to the next band is the least at one k-point, among the states within 0.1 eV of the edge.", "The remaining notes are on the crystal's structure and ground state.", "The gap in r²SCAN is typically 20 to 30% too narrow, by our tests."], "structure": {"cell": {"a": 7.552, "b": 7.792, "c": 10.916}, "sites": [["Tl", "4c", 0.25, 0.25, 0.25], ["La", "4a", 0, 0, 0], ["La", "4d", 0.25, 0.25, 0.75], ["Sb", "4b", 0, 0, 0.5], ["O", "4e", 0, 0.25, 0.1463], ["O", "4e", 0, 0.25, 0.5554], ["O", "4e", 0, 0.25, 0.8735], ["O", "16j", 0.1938, 0.0214, 0.3779]], "relaxed_in": "r²SCAN", "starting_structure": "a guess, made by putting other elements into another crystal's structure, and relaxing or resizing it with learned potentials"}, "values": {"electron_mass_mₑ": 0.41, "electron_masses_by_direction_mₑ": {"along b": 0.37, "along c": 0.42, "along a": 0.43}, "electron_density_of_states_mass_mₑ": 0.4, "effective_density_of_conduction_states_at_300_K_per_cm3": 6.3e+18, "conduction_bottom_at": "Γ", "distance_to_the_next_conduction_band_eV": 1.95, "hole_mass_mₑ": 1.2, "hole_masses_by_direction_mₑ": {"along a": 0.74, "along b": 1.3, "along c": 3.3}, "hole_density_of_states_mass_mₑ": 1.4, "effective_density_of_valence_states_at_300_K_per_cm3": 4.1e+19, "valence_top_at": "Γ", "distance_to_the_next_valence_band_eV": 0.4}, "ground_state": {"method": "r²SCAN", "program": "dft", "energy_above_hull_meV_per_atom": 0, "magnetic_order": "none"}, "run_times": {"this_property": ["r²SCAN single point with band energies, 6 runs (22 atoms, 3×3×3 k-mesh): from 9 s (bands at 29 k-points) to 66 s (bands at 320 k-points) on 16 vCPUs (Intel Xeon), summing to 3.1 min.", "BoltzTraP2, band interpolation and Boltzmann transport (22 atoms, 3 bands, 327 irreducible k-points): 8 s on 4 vCPUs (AMD EPYC).", "Together these used 50 vCPU-minutes."]}}